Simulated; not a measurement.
{"material": "P4/mmm TiAlN₂(001) [rock salt (100)] on Fdd2 Au₂O₃(010)", "family": "metals on semiconductors and insulators", "design": {"substrate": "Au2O3", "film": "TiAlN2", "fit": 1}, "method": "One abrupt interface between two stoichiometric slabs in vacuum, at 0 K, with the film strained to the substrate. Indices are on the axes of each space group's standard setting. Each crystal was relaxed beforehand in r²SCAN+rVV10 in VASP. The learned potential PET-MAD ranked its faces and endings, and with D3 chose the arrangement, and but for magnetic metals and some other magnets set the film's thinning and inner displacements and each slab's far face, which DFT holds as they are. r²SCAN+rVV10 in our DFT code (PAW, 480 eV, dipole correction) relaxed up to 6 Å on each side of the interface, and the same atoms of each slab alone, for up to three pairs of endings. The values are those of the pair with the highest work of separation less the cost of its two cuts, which is the potential's less what the bare slabs gain in DFT. Band edges are those of the unstrained bulk crystals in HSE06, plus any spin–orbit shift from r²SCAN in VASP, lined up by the atoms' potentials in each slab's middle, and followed to the interface along any field there.", "check_against_measurements": {"summary": "The barriers were compared with published measurements on 249 pairs, whatever face was measured and with a pair's two barriers related by its measured gap, and were 0.45 eV off for electrons and 0.53 for holes (root mean square), with the largest misses on wide gaps. Their differences between two substrates under one metal beat predicting none, though for electrons only narrowly without the gaps of over 5 eV, but those between two metals on one substrate didn't: they were 0.44 eV off against 0.38, though 70% of those measured at 0.2 eV or more had the right sign. The works were compared with those of 62 pairs, mostly from liquid drops on ceramics or glass and then raised by 28% (the median by which the solid metals' calculated surface energies exceed their liquids' measured surface tensions), and were 0.76 J/m² too high on average, most of all on nitrides, SiC and diamond, and their differences were worse than predicting none (1.04 against 0.54 J/m²). The dipole is unchecked. Where two metals' barriers were calculated to differ by 0.65 eV or more, the measured difference was typically a third of that, so a ranking of metals is the calculation's, and may not hold in real contacts. The 25 electron barriers that were calculated at 0.6 eV or less, with 1.5 eV or more for holes, were 0.5 eV too low on average. About a fifth of the library was added after this comparison: most of its magnets, ordered alloys and semimetals, every crystal of over 24 atoms, and those with Pr, Nd or a noble gas. Eleven electron barriers with those metals, seven of them Cr's, were then 0.77 eV off, or 0.43 without Cr on BN, which was 2.2 eV too low. Three more were stopped unfinished.", "properties": {"electron barrier": {"bar": "missed, with an error in a change of substrate of 0.63 eV, against a bar of 0.40 and 1.31 for predicting no change", "least_change_taken_as_resolved": "0.65 eV"}, "hole barrier": {"bar": "missed, with an error in a change of substrate of 0.80 eV, against a bar of 0.40 and 1.71 for predicting no change", "least_change_taken_as_resolved": "0.8 eV"}}, "failed": {"a barrier's change between two metals on one substrate": "an error of 0.44 eV, against a bar of 0.40 and 0.38 for predicting no change", "work of separation": "an error in a change of 1.04 J/m², against a bar of 0.45 and 0.54 for predicting no change"}}, "known_limit": "Against measurements of liquid metals on crystals with a gap, this method's works of separation did worse than predicting no change. They are those of ideal, clean faces, and can be many times the measured ones, above all on diamond, SiC and nitrides. Our DFT code often warns that a k-mesh, which is shifted off Γ, lacks the crystal's symmetry. For 107 bulk crystals with that warning, the HSE06 gaps were within 0.1 eV of VASP's. Its effect on the slabs is untested.", "warnings": ["Under this face, TiAlN₂'s ordered cell has planes with unlike shares of Al and Ti, where a random alloy's are alike. So its bare levels and the values belong to this ordering and ending, and needn't be the alloy's.", "TiAlN₂ is a small ordered cell, which stands for a crystal whose mixed atoms are usually disordered.", "Nothing tests how far the two crystals would react in time, or whether this interface could be grown. Other faces, endings or oxygen contents can give very different values."], "caution": "Some of these results are doubtful; see the notes after them.", "substrate": {"formula": "Au2O3", "space_group": "Fdd2", "lattice_lengths_A": [10.542, 12.862, 3.847], "face": "(010)", "cells_in_the_ending": 1, "outer_planes_before_relaxing": "O, Au at 0.5 Å, O at 1.1 Å, Au at 1.6 Å", "on_the_relaxed_bare_face": "each element's outermost atom lies at a depth of 0.0 Å for O and 0.5 Å for Au", "hse06_gap_eV": 2.5, "r2scan_rvv10_gap_without_spin_orbit_coupling_eV": 1.28, "spin_orbit_coupling_included": true, "bare_ionisation_energy_eV": 7.57, "bare_electron_affinity_eV": 5.07}, "film": {"formula": "TiAlN2", "space_group": "P4/mmm", "lattice_lengths_A": [2.923, 2.923, 4.207], "face": "(001)", "cells_in_the_ending": 1, "outer_planes_before_relaxing": "TiN, AlN at 2.1 Å", "on_the_relaxed_bare_face": "each element's outermost atom lies at a depth of 0.0 Å for N, 0.1 Å for Ti and 2.1 Å for Al", "note": "The lattice lengths are the unstrained crystal's, and the bare levels the strained film's.", "bare_work_function_eV": 1.59}, "fit": "10 cells of TiAlN₂(001) on 4 of Au₂O₃(010), with [100] along [101], in 81.1 Å² and 260 atoms; the film is strained by −0.7% and −4.4% in the plane and +2.4% along its normal", "values": {"electron_barrier_eV": 1.27, "hole_barrier_eV": 1.23, "work_of_separation_J_per_m2": 6.17, "shortest_distance_across_A": 1.67, "interface_dipole_eV": -4.74}, "standard_errors": {}, "definitions": {"electron_barrier_eV": "The substrate's conduction edge less the Fermi level.", "hole_barrier_eV": "The Fermi level less the substrate's valence edge.", "work_of_separation_J_per_m2": "The energy to part the interface into two relaxed slabs, with the film still strained.", "shortest_distance_across_A": "The shortest distance between an atom of the substrate and one of the film.", "interface_dipole_eV": "How far joining raises the film's levels against the substrate's, from where a common vacuum level puts them."}, "search": ["the learned potential PET-MAD, with D3's dispersion, relaxed 32 placings of 2 pairs of endings, and has a work of separation of 5.26 J/m² for this one", "Au₂O₃ ends, before relaxing and in one cell of its face, in O, Au at 0.5 Å, O at 1.1 Å, Au at 1.6 Å", "TiAlN₂ ends, before relaxing and in one cell of its face, in TiN, AlN at 2.1 Å", "TiAlN₂'s indices are on its ordered cell's axes, and its (001) is the (100) face of its parent rock salt"], "other_endings": ["in the same DFT with TiAlN₂ ending in AlN, TiN at 2.1 Å, which ranks 1.51 J/m² behind: electron barrier 0.76 eV, hole barrier 1.74 eV, dipole −3.44 eV and work of separation 4.66 J/m², with a bare work function of 2.39 eV for TiAlN₂ and Al–O nearest across (its joined cell's furthest atom, of Al, moved 1.75 Å; less sure, for a field in a slab, states deep in a bare slab's gap and a rearranged joined cell)"], "bonding": "shortest distance across 1.67 Å (Ti–O, the film's atom first); contacts within 1.17 times their covalent radii and 0.7 Å of both atoms' shortest: Ti–O 13.6 per nm² at 1.67–2.12 Å, Ti–Au 1.2 per nm² at 3.42 Å", "structure": {"cell_A": [[1.923, 5.271, 0.0], [-13.464, 5.271, 0.0], [0.0, 0.0, 48.0]], "symbols": "O Au O Au O O Au O Au O O Au O Au O O Au O Au O O Au O Au O O Au O Au O O Au O Au O O Au O Au O O Au O Au O O Au O Au O O Au O Au O O Au O Au O O Au O Au O O Au O Au O O Au O Au O O Au O Au O O Au O Au O O Au O Au O O Au O Au O O Au O Au O O Au O Au O O Au O Au O O Au O Au O O Au O Au O O Au O Au O O Au O Au O O Au O Au O O Au O Au O Al N Ti N Al N Ti N Al N Ti N Al N Ti N Al N Ti N Al N Ti N Al N Ti N Al N Ti N Al N Ti N Al N Ti N Al N Ti N Al N Ti N Al N Ti N Al N Ti N Al N Ti N Al N Ti N Al N Ti N Al N Ti N Al N Ti N Al N Ti N Al N Ti N Al N Ti N Al N Ti N Al N Ti N Al N Ti N Al N Ti N Al N Ti N Al N Ti N Al N Ti N Al N Ti N", "substrate_atoms": 140, "positions_from_the_learned_potential_A": [[-10.45, 7.93, 6.67], [-9.05, 6.66, 7.18], [-7.7, 5.27, 7.45], [-10.78, 9.12, 8.19], [-8.29, 7.72, 8.81], [-11.08, 10.36, 9.82], [-7.74, 6.51, 10.31], [-10.33, 7.9, 10.9], [-9.64, 4.04, 11.47], [-7.21, 5.46, 11.94], [-8.17, 8.1, 13.04], [-6.75, 6.67, 13.51], [-9.36, 5.27, 14.1], [-8.68, 9.14, 14.69], [-10.1, 7.71, 15.16], [-11.06, 5.08, 16.26], [-9.64, 6.51, 16.73], [-8.39, 7.91, 17.32], [-9.64, 9.31, 17.9], [-9.14, 5.46, 18.38], [-10.1, 8.1, 19.47], [-8.68, 6.67, 19.94], [-7.43, 5.27, 20.53], [-10.6, 9.14, 21.12], [-8.17, 7.71, 21.59], [-11.06, 10.35, 22.69], [-7.7, 6.5, 23.18], [-10.29, 7.91, 23.78], [-9.66, 4.03, 24.35], [-7.2, 5.4, 24.78], [-8.29, 8.31, 26.01], [-7.16, 6.34, 26.54], [-9.14, 5.05, 28.66], [-9.39, 9.36, 27.25], [-10.34, 7.5, 28.42], [-6.6, 7.93, 6.67], [-5.21, 6.66, 7.18], [-3.85, 5.27, 7.45], [-8.85, 3.85, 8.19], [-4.44, 7.72, 8.81], [-9.16, 5.09, 9.82], [-3.89, 6.51, 10.31], [-6.49, 7.9, 10.9], [-5.8, 4.04, 11.47], [-3.36, 5.46, 11.94], [-6.25, 2.83, 13.04], [-2.91, 6.67, 13.51], [-5.51, 5.27, 14.1], [-6.75, 3.87, 14.69], [-6.25, 7.71, 15.16], [-7.21, 5.08, 16.26], [-5.79, 6.51, 16.73], [-6.47, 2.64, 17.32], [-7.72, 4.04, 17.9], [-5.29, 5.46, 18.38], [-6.25, 8.1, 19.47], [-4.83, 6.67, 19.94], [-3.59, 5.27, 20.53], [-8.68, 3.87, 21.12], [-4.33, 7.71, 21.59], [-9.14, 5.08, 22.69], [-3.86, 6.53, 23.16], [-6.47, 7.88, 23.86], [-5.74, 4.06, 24.34], [-3.42, 5.48, 24.82], [-5.81, 3.21, 26.14], [-3.07, 6.46, 26.54], [-5.48, 5.12, 28.37], [-7.33, 3.28, 27.49], [-7.38, 7.07, 28.45], [-0.83, 2.66, 6.67], [-12.9, 6.66, 7.18], [-11.54, 5.27, 7.45], [-1.16, 3.85, 8.19], [-12.14, 7.72, 8.81], [-1.47, 5.09, 9.82], [-11.59, 6.51, 10.31], [-0.72, 2.63, 10.9], [-11.57, 9.31, 11.47], [-11.06, 5.46, 11.94], [-12.02, 8.1, 13.04], [-10.6, 6.67, 13.51], [-13.2, 5.27, 14.1], [0.94, 3.87, 14.69], [-0.48, 2.44, 15.16], [0.48, 5.08, 16.26], [-0.02, 1.23, 16.73], [-12.24, 7.91, 17.32], [-0.02, 4.04, 17.9], [-12.98, 5.46, 18.38], [-0.48, 2.83, 19.47], [-12.52, 6.67, 19.94], [-11.28, 5.27, 20.53], [-0.98, 3.87, 21.12], [-12.02, 7.71, 21.59], [-1.44, 5.08, 22.69], [-11.55, 6.53, 23.17], [-0.76, 2.63, 23.93], [-11.52, 9.33, 24.33], [-11.05, 5.46, 24.79], [-11.7, 8.4, 26.08], [-10.74, 6.49, 26.5], [-12.33, 5.27, 28.52], [0.21, 3.56, 27.23], [-1.62, 1.44, 28.54], [-4.68, 2.66, 6.67], [-3.28, 1.39, 7.18], [-0.0, 5.27, 7.45], [-5.01, 3.85, 8.19], [-2.52, 2.45, 8.81], [-5.31, 5.09, 9.82], [-1.97, 1.24, 10.31], [-4.56, 2.63, 10.9], [-1.95, 4.04, 11.47], [0.48, 5.46, 11.94], [-2.4, 2.83, 13.04], [-0.98, 1.4, 13.51], [-1.66, 5.27, 14.1], [-2.91, 3.87, 14.69], [-4.33, 2.44, 15.16], [-3.36, 5.08, 16.26], [-1.94, 6.51, 16.73], [-2.62, 2.64, 17.32], [-3.87, 4.04, 17.9], [-1.44, 5.46, 18.38], [-4.33, 2.83, 19.47], [-2.91, 1.4, 19.94], [0.26, 5.27, 20.53], [-4.83, 3.87, 21.12], [-2.4, 2.44, 21.59], [-5.29, 5.08, 22.69], [-1.95, 1.25, 23.2], [-4.52, 2.63, 23.78], [-2.01, 4.08, 24.41], [0.45, 5.4, 24.78], [-2.49, 3.2, 26.18], [-1.55, 1.02, 26.58], [-1.14, 4.28, 28.51], [-3.85, 4.16, 27.41], [-4.49, 2.05, 28.36], [0.34, 1.96, 41.25], [-11.3, 8.03, 41.33], [-11.29, 8.02, 39.13], [0.34, 1.96, 39.13], [0.34, 1.96, 37.0], [-11.29, 8.02, 37.0], [-11.29, 8.02, 34.81], [0.35, 1.96, 34.95], [0.36, 1.96, 32.49], [-11.28, 8.02, 32.76], [-11.2, 7.88, 29.99], [0.37, 1.96, 30.55], [-10.43, 6.18, 41.25], [-8.6, 6.97, 41.33], [-8.6, 6.97, 39.13], [-10.43, 6.18, 39.13], [-10.43, 6.18, 37.0], [-8.6, 6.97, 37.0], [-8.61, 6.98, 34.85], [-10.44, 6.17, 34.93], [-10.43, 6.18, 32.58], [-8.62, 6.97, 32.83], [-8.56, 6.92, 29.75], [-10.46, 6.16, 30.7], [-7.73, 5.13, 41.25], [-5.91, 5.92, 41.33], [-5.91, 5.91, 39.13], [-7.73, 5.12, 39.13], [-7.73, 5.12, 37.0], [-5.91, 5.91, 37.0], [-5.91, 5.92, 34.84], [-7.74, 5.12, 34.94], [-7.74, 5.2, 32.57], [-5.9, 5.93, 32.84], [-5.92, 5.92, 29.81], [-7.65, 5.18, 30.66], [-5.04, 4.07, 41.25], [-3.22, 4.86, 41.33], [-3.21, 4.86, 39.13], [-5.04, 4.07, 39.13], [-5.04, 4.07, 37.0], [-3.21, 4.86, 37.0], [-3.21, 4.86, 34.84], [-5.04, 4.07, 34.91], [-5.06, 4.08, 32.64], [-3.22, 4.87, 32.72], [-3.24, 4.86, 30.62], [-5.05, 4.05, 30.68], [-2.35, 3.02, 41.25], [-0.52, 3.81, 41.33], [-0.52, 3.81, 39.13], [-2.35, 3.02, 39.13], [-2.35, 3.02, 37.0], [-0.52, 3.81, 37.0], [-0.51, 3.8, 34.82], [-2.34, 3.01, 34.92], [-2.33, 2.97, 32.6], [-0.53, 3.79, 32.78], [-0.59, 3.82, 30.07], [-2.39, 3.02, 30.68], [1.31, 4.6, 41.25], [-12.26, 5.39, 41.33], [-12.25, 5.39, 39.13], [1.31, 4.6, 39.13], [1.31, 4.6, 37.0], [-12.25, 5.39, 37.0], [-12.26, 5.38, 34.8], [1.31, 4.59, 34.95], [1.3, 4.56, 32.5], [-12.26, 5.36, 32.75], [-12.31, 5.32, 30.23], [1.27, 4.53, 30.57], [-9.46, 8.82, 41.25], [-9.56, 4.34, 41.33], [-9.56, 4.33, 39.13], [-9.46, 8.81, 39.13], [-9.47, 8.81, 37.0], [-9.56, 4.33, 37.0], [-9.57, 4.34, 34.82], [-9.47, 8.82, 34.96], [-9.45, 8.77, 32.47], [-9.56, 4.34, 32.76], [-9.52, 4.39, 30.21], [-9.42, 8.74, 30.55], [-6.77, 7.76, 41.25], [-6.87, 3.28, 41.33], [-6.87, 3.28, 39.13], [-6.77, 7.76, 39.13], [-6.77, 7.76, 37.0], [-6.87, 3.28, 37.0], [-6.87, 3.28, 34.85], [-6.77, 7.77, 34.94], [-6.82, 7.75, 32.59], [-6.88, 3.28, 32.71], [-6.86, 3.27, 30.58], [-6.76, 7.78, 30.68], [-4.08, 6.71, 41.25], [-4.18, 2.23, 41.33], [-4.17, 2.22, 39.13], [-4.08, 6.7, 39.13], [-4.08, 6.71, 37.0], [-4.18, 2.23, 37.0], [-4.17, 2.22, 34.82], [-4.08, 6.71, 34.93], [-4.1, 6.71, 32.61], [-4.19, 2.23, 32.81], [-4.2, 2.21, 30.09], [-4.12, 6.7, 30.62], [-1.39, 5.65, 41.25], [-1.49, 1.17, 41.33], [-1.48, 1.17, 39.13], [-1.39, 5.65, 39.13], [-1.39, 5.65, 37.0], [-1.48, 1.17, 37.0], [-1.47, 1.16, 34.83], [-1.38, 5.65, 34.91], [-1.35, 5.66, 32.61], [-1.45, 1.16, 32.76], [-1.51, 1.18, 30.21], [-1.43, 5.68, 30.7]], "relaxed_positions_A": [[-10.45, 7.93, 6.67], [-9.05, 6.66, 7.18], [-7.7, 5.27, 7.45], [-10.78, 9.12, 8.19], [-8.29, 7.72, 8.81], [-11.08, 10.36, 9.82], [-7.74, 6.51, 10.31], [-10.33, 7.9, 10.9], [-9.64, 4.04, 11.47], [-7.21, 5.46, 11.94], [-8.17, 8.1, 13.04], [-6.75, 6.67, 13.51], [-9.36, 5.27, 14.1], [-8.68, 9.14, 14.69], [-10.1, 7.71, 15.16], [-11.06, 5.08, 16.26], [-9.64, 6.51, 16.73], [-8.39, 7.91, 17.32], [-9.64, 9.31, 17.9], [-9.14, 5.46, 18.38], [-10.1, 8.1, 19.47], [-8.68, 6.67, 19.94], [-7.43, 5.27, 20.53], [-10.6, 9.14, 21.12], [-8.17, 7.71, 21.59], [-11.06, 10.35, 22.69], [-7.72, 6.52, 23.16], [-10.26, 7.9, 23.75], [-9.64, 4.04, 24.33], [-7.25, 5.43, 24.75], [-8.19, 8.32, 25.99], [-7.3, 6.22, 26.58], [-9.11, 4.11, 28.61], [-9.35, 9.38, 27.19], [-10.1, 7.37, 28.4], [-6.6, 7.93, 6.67], [-5.21, 6.66, 7.18], [-3.85, 5.27, 7.45], [-8.85, 3.85, 8.19], [-4.44, 7.72, 8.81], [-9.16, 5.09, 9.82], [-3.89, 6.51, 10.31], [-6.49, 7.9, 10.9], [-5.8, 4.04, 11.47], [-3.36, 5.46, 11.94], [-6.25, 2.83, 13.04], [-2.91, 6.67, 13.51], [-5.51, 5.27, 14.1], [-6.75, 3.87, 14.69], [-6.25, 7.71, 15.16], [-7.21, 5.08, 16.26], [-5.79, 6.51, 16.73], [-6.47, 2.64, 17.32], [-7.72, 4.04, 17.9], [-5.29, 5.46, 18.38], [-6.25, 8.1, 19.47], [-4.83, 6.67, 19.94], [-3.59, 5.27, 20.53], [-8.68, 3.87, 21.12], [-4.33, 7.71, 21.59], [-9.14, 5.08, 22.69], [-3.88, 6.54, 23.18], [-6.48, 7.89, 23.81], [-5.79, 4.08, 24.38], [-3.36, 5.51, 24.82], [-6.02, 3.2, 26.18], [-2.91, 6.52, 26.51], [-4.68, 5.3, 28.62], [-7.56, 3.59, 27.37], [-7.32, 6.51, 28.58], [-0.83, 2.66, 6.67], [-12.9, 6.66, 7.18], [-11.54, 5.27, 7.45], [-1.16, 3.85, 8.19], [-12.14, 7.72, 8.81], [-1.47, 5.09, 9.82], [-11.59, 6.51, 10.31], [-0.72, 2.63, 10.9], [-11.57, 9.31, 11.47], [-11.06, 5.46, 11.94], [-12.02, 8.1, 13.04], [-10.6, 6.67, 13.51], [-13.2, 5.27, 14.1], [0.94, 3.87, 14.69], [-0.48, 2.44, 15.16], [0.48, 5.08, 16.26], [-0.02, 1.23, 16.73], [-12.24, 7.91, 17.32], [-0.02, 4.04, 17.9], [-12.98, 5.46, 18.38], [-0.48, 2.83, 19.47], [-12.52, 6.67, 19.94], [-11.28, 5.27, 20.53], [-0.98, 3.87, 21.12], [-12.02, 7.71, 21.59], [-1.44, 5.08, 22.69], [-11.55, 6.53, 23.16], [-0.75, 2.64, 23.85], [-11.46, 9.33, 24.34], [-11.02, 5.48, 24.79], [-11.48, 8.42, 26.1], [-10.54, 6.47, 26.5], [-12.38, 5.17, 28.5], [0.47, 3.48, 27.29], [-1.62, 1.3, 28.46], [-4.68, 2.66, 6.67], [-3.28, 1.39, 7.18], [-0.0, 5.27, 7.45], [-5.01, 3.85, 8.19], [-2.52, 2.45, 8.81], [-5.31, 5.09, 9.82], [-1.97, 1.24, 10.31], [-4.56, 2.63, 10.9], [-1.95, 4.04, 11.47], [0.48, 5.46, 11.94], [-2.4, 2.83, 13.04], [-0.98, 1.4, 13.51], [-1.66, 5.27, 14.1], [-2.91, 3.87, 14.69], [-4.33, 2.44, 15.16], [-3.36, 5.08, 16.26], [-1.94, 6.51, 16.73], [-2.62, 2.64, 17.32], [-3.87, 4.04, 17.9], [-1.44, 5.46, 18.38], [-4.33, 2.83, 19.47], [-2.91, 1.4, 19.94], [0.26, 5.27, 20.53], [-4.83, 3.87, 21.12], [-2.4, 2.44, 21.59], [-5.29, 5.08, 22.69], [-1.94, 1.24, 23.16], [-4.57, 2.65, 23.85], [-1.99, 4.06, 24.36], [0.5, 5.38, 24.72], [-2.52, 3.08, 26.03], [-1.52, 0.92, 26.53], [-1.03, 4.01, 28.46], [-3.64, 4.13, 27.28], [-4.5, 1.96, 28.42], [0.25, 1.94, 41.32], [-11.39, 8.0, 41.4], [-11.38, 8.0, 39.2], [0.25, 1.93, 39.2], [0.25, 1.94, 37.08], [-11.38, 8.0, 37.08], [-11.39, 8.0, 34.86], [0.25, 1.93, 35.01], [0.27, 1.95, 32.47], [-11.39, 7.99, 32.83], [-11.25, 7.92, 29.81], [0.31, 1.95, 30.54], [-10.52, 6.15, 41.32], [-8.69, 6.95, 41.4], [-8.69, 6.94, 39.2], [-10.52, 6.15, 39.2], [-10.52, 6.15, 37.08], [-8.69, 6.94, 37.08], [-8.71, 6.95, 34.9], [-10.53, 6.15, 35.01], [-10.52, 6.17, 32.53], [-8.72, 6.95, 32.87], [-8.65, 6.92, 29.88], [-10.48, 6.14, 30.61], [-7.82, 5.1, 41.32], [-6.0, 5.89, 41.4], [-6.0, 5.89, 39.2], [-7.82, 5.1, 39.2], [-7.83, 5.1, 37.08], [-6.0, 5.89, 37.08], [-6.0, 5.89, 34.89], [-7.83, 5.1, 34.98], [-7.84, 5.17, 32.65], [-5.99, 5.88, 32.89], [-6.04, 5.89, 29.91], [-7.78, 5.13, 30.73], [-5.13, 4.05, 41.32], [-3.31, 4.84, 41.4], [-3.3, 4.83, 39.2], [-5.13, 4.04, 39.2], [-5.13, 4.04, 37.08], [-3.31, 4.83, 37.08], [-3.29, 4.83, 34.9], [-5.13, 4.04, 34.98], [-5.09, 4.06, 32.65], [-3.3, 4.83, 32.84], [-3.45, 4.89, 30.01], [-5.17, 4.04, 30.7], [-2.44, 2.99, 41.32], [-0.62, 3.78, 41.4], [-0.61, 3.78, 39.2], [-2.44, 2.99, 39.2], [-2.44, 2.99, 37.08], [-0.61, 3.78, 37.08], [-0.61, 3.78, 34.85], [-2.43, 2.99, 35.0], [-2.45, 3.0, 32.52], [-0.61, 3.78, 32.79], [-0.66, 3.81, 30.12], [-2.51, 3.03, 30.6], [1.22, 4.57, 41.32], [-12.35, 5.36, 41.4], [-12.34, 5.36, 39.2], [1.22, 4.57, 39.2], [1.21, 4.57, 37.08], [-12.35, 5.36, 37.08], [-12.35, 5.36, 34.85], [1.22, 4.57, 35.0], [1.22, 4.55, 32.49], [-12.34, 5.35, 32.77], [-12.37, 5.34, 30.2], [1.21, 4.54, 30.57], [-9.56, 8.79, 41.32], [-9.66, 4.31, 41.4], [-9.65, 4.31, 39.2], [-9.56, 8.79, 39.2], [-9.56, 8.79, 37.08], [-9.65, 4.31, 37.08], [-9.67, 4.31, 34.87], [-9.56, 8.79, 35.01], [-9.57, 8.76, 32.53], [-9.66, 4.31, 32.8], [-9.59, 4.28, 30.26], [-9.55, 8.72, 30.6], [-6.86, 7.74, 41.32], [-6.96, 3.26, 41.4], [-6.96, 3.25, 39.2], [-6.86, 7.73, 39.2], [-6.86, 7.73, 37.08], [-6.96, 3.25, 37.08], [-6.96, 3.25, 34.9], [-6.87, 7.74, 34.97], [-6.92, 7.7, 32.66], [-6.96, 3.25, 32.77], [-6.97, 3.25, 30.73], [-6.87, 7.69, 30.74], [-4.17, 6.68, 41.32], [-4.27, 2.2, 41.4], [-4.27, 2.2, 39.2], [-4.17, 6.68, 39.2], [-4.17, 6.68, 37.08], [-4.27, 2.2, 37.08], [-4.25, 2.2, 34.87], [-4.16, 6.68, 34.99], [-4.16, 6.62, 32.64], [-4.27, 2.2, 32.83], [-4.31, 2.18, 30.12], [-4.24, 6.68, 30.71], [-1.48, 5.63, 41.32], [-1.58, 1.15, 41.4], [-1.57, 1.14, 39.2], [-1.48, 5.62, 39.2], [-1.48, 5.62, 37.08], [-1.57, 1.14, 37.08], [-1.57, 1.15, 34.83], [-1.46, 5.62, 34.99], [-1.49, 5.63, 32.53], [-1.57, 1.15, 32.77], [-1.6, 1.17, 30.13], [-1.55, 5.64, 30.62]], "largest_force_eV_per_A": 0.048}, "notes_on_the_results": {"warnings": ["Alone, the slab of Au₂O₃ has states deep in its gap, as a face that isn't fully reconstructed does. Its bare levels, the dipole and the work may therefore be far from a real surface's, and so may the line-up where the crystals hardly bond.", "The joined cell has rearranged, moving an atom of O in Au₂O₃ by 2.0 Å, and another search could end elsewhere.", "The crystals have begun to react or mix, and the values include that. These atoms have lost at least half of their shortest bonds to their own crystal, and are bonded to the other: 6 O of Au₂O₃ (from Au to Ti)."]}, "run_times": ["structure search with the learned potential PET-MAD and D3 (260 atoms): 957 s on 16 vCPUs (AMD EPYC).", "r²SCAN+rVV10 potentials and edges of a bulk crystal in our DFT code (10 atoms): 10 s on 16 vCPUs (AMD EPYC).", "HSE06 band edges of a bulk crystal in our DFT code (10 atoms): 13 s on 16 vCPUs (AMD EPYC).", "r²SCAN+rVV10 relaxation of a slab in our DFT code, 5 runs (120 to 260 atoms): 238 to 4,382 s each on 16 vCPUs (AMD EPYC, Intel Xeon).", "r²SCAN+rVV10 single point of a slab in our DFT code, 2 runs (260 atoms): 657 to 1,114 s each on 60 vCPUs (Intel Xeon).", "r²SCAN+rVV10 single point of a slab in our DFT code, 3 runs (120 to 140 atoms): 102 to 278 s each on 16 vCPUs (Intel Xeon)."]}